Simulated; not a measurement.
{"series": "Adsorption of the compounds MH4 on Si(100)-(2×1), with one OH and one H on each dimer, and every OH on the same side of the row", "what_changes": "the central atom M", "about": "These values are gathered from the members' own records, and the series may have further members that aren't given here. A pair of members is compared in the methods that have both. The methods disagree on it if two put it in opposite orders, each by more than any stated margin, and it's otherwise too close to tell if one is within that margin. Signs are counted likewise. A percentage is null where the mean size is within the margin. Agreement between methods doesn't show that they're right.", "quantities": [{"quantity": "adsorption energy, in eV", "methods_and_checks": ["Plane-wave PAW DFT, with one adsorbate in a periodic slab's cell. A learned potential proposed the poses, r²SCAN+rVV10 relaxed the best, and the other functionals took its lowest structure, which they relaxed again on metals and left as it was elsewhere, so another form may be lower in them. Each value is for the lowest structure found in which the adsorbate stays whole, counted from the clean slab and the free adsorbate, and is negative for binding. A member that reacted in every start, or in effect in its lowest structure, is missing. Reactions weren't searched for and no barrier was calculated, so a member with no remark on a lower product may be only metastable too. Members can also differ in their cell, as each one's coverage shows, and unlike surfaces in their slab's thickness and in how fully they're ended."], "members": [{"member": "CH4", "note": "0.8 per nm²; no bond to the surface; counted from a metastable form of the clean slab; its class is unchecked against measurements", "r²SCAN+rVV10": -0.14, "rev-vdW-DF2": -0.12, "RPBE-D3": -0.14, "HSE06-D3": -0.15, "ωB97M-V": -0.15}, {"member": "SiH4", "note": "0.8 per nm²; no bond to the surface; counted from a metastable form of the clean slab; its class is unchecked against measurements", "r²SCAN+rVV10": -0.26, "rev-vdW-DF2": -0.25, "RPBE-D3": -0.22, "HSE06-D3": -0.33, "ωB97M-V": -0.32}, {"member": "GeH4", "note": "0.8 per nm²; no bond to the surface; counted from a metastable form of the clean slab; its class is unchecked against measurements", "r²SCAN+rVV10": -0.25, "rev-vdW-DF2": -0.23, "RPBE-D3": -0.21, "HSE06-D3": -0.32, "ωB97M-V": -0.3}], "agreement": {"margin": 0.05, "all methods": {"on_each_member's_sign": {"agree": 3, "disagree": 0}, "on_each_pair's_order": {"agree": 2, "disagree": 0, "too_close_to_tell": 1}}, "rev-vdW-DF2 against r²SCAN+rVV10": {"on_each_member's_sign": {"agree": 3, "disagree": 0}, "on_each_pair's_order": {"agree": 2, "disagree": 0, "too_close_to_tell": 1}, "mean_difference": 0.0167, "mean_absolute_difference_as_percent_of_the_mean_size": 7.7, "mean_absolute_difference_in_changes_between_members_as_percent_of_their_mean_size": 8.3}, "RPBE-D3 against r²SCAN+rVV10": {"on_each_member's_sign": {"agree": 3, "disagree": 0}, "on_each_pair's_order": {"agree": 2, "disagree": 0, "too_close_to_tell": 1}, "mean_difference": 0.0267, "mean_absolute_difference_as_percent_of_the_mean_size": 12.3, "mean_absolute_difference_in_changes_between_members_as_percent_of_their_mean_size": 33.3}, "HSE06-D3 against r²SCAN+rVV10": {"on_each_member's_sign": {"agree": 3, "disagree": 0}, "on_each_pair's_order": {"agree": 2, "disagree": 0, "too_close_to_tell": 1}, "mean_difference": -0.05, "mean_absolute_difference_as_percent_of_the_mean_size": 23.1, "mean_absolute_difference_in_changes_between_members_as_percent_of_their_mean_size": 50.0}, "ωB97M-V against r²SCAN+rVV10": {"on_each_member's_sign": {"agree": 3, "disagree": 0}, "on_each_pair's_order": {"agree": 2, "disagree": 0, "too_close_to_tell": 1}, "mean_difference": -0.04, "mean_absolute_difference_as_percent_of_the_mean_size": 18.5, "mean_absolute_difference_in_changes_between_members_as_percent_of_their_mean_size": 41.7}}}]}